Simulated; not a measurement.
{"formula": "HfNb8", "space_group": "C2/m", "property": "plasma frequency and Fermi velocity", "method": {"name": "r²SCAN", "program": "The DFT code and BoltzTraP2 26.3.1", "known_error": "In our tests on 28 metals, its plasma frequencies missed the measured ones by 13% in the median and were mostly too high, most of all in the magnets Fe and FeSn, at 1.7 and 2.6 times the measured."}, "notes": ["BoltzTraP2 interpolated the bands from 7921 irreducible k-points. The sums over the Fermi surface are at 300 K, without spin–orbit coupling. The plasma frequency is Drude's, unscreened. All electrons are taken to have one mean free path λ, which isn't calculated. Correlations that make electrons heavier are left out."], "values": {"plasma_frequency_eV": 5.55, "rms_fermi_velocity_1e5_m_per_s": 4.01, "resistivity_times_mean_free_path_1e-16_ohm_m2": 6.87, "lowest_plasma_frequency_eV": 4.74, "highest_plasma_frequency_eV": 6.7, "resistivity_times_mean_free_path_along_best_axis_1e-16_ohm_m2": 4.65, "resistivity_times_mean_free_path_along_worst_axis_1e-16_ohm_m2": 9.34}, "structure": {"cell": {"a": 10.522, "b": 3.324, "c": 10.025, "beta": 108.67}, "sites": [["Hf", "2a", 0, 0, 0], ["Nb", "4i", 0.002, 0, 0.3317], ["Nb", "4i", 0.325, 0, 0.1159], ["Nb", "4i", 0.3273, 0, 0.7663], ["Nb", "4i", 0.3372, 0, 0.4469]], "relaxed_in": "r²SCAN", "starting_structure": "a guess, made by putting other elements into another crystal's structure, and relaxing or resizing it with learned potentials"}, "ground_state": {"method": "r²SCAN", "program": "dft", "energy_above_hull_meV_per_atom": 20, "magnetic_order": "none"}, "notes_on_the_results": {"notes": ["The plasma frequency is 6.70 eV along b, 5.00 at 18° from c and 4.74 at 18° from the normal to the bc plane, with a root mean square of 5.55. On their own k-mesh, these sums have 1.35 states per eV and atom at the Fermi level.", "The resistivity times λ is 4.65 × 10⁻¹⁶ Ω m² along b, 8.72 at 9° from [10−1] and 9.34 at 6° from [101], with a harmonic mean of 6.87."]}, "run_times": {"this_property": ["r²SCAN single point with band energies, 15 runs (9 atoms, 288 k-points): from 11 s (bands at 132 k-points) to 31 s (bands at 1,320 k-points) on 16 vCPUs (AMD EPYC), summing to 5.9 min.", "BoltzTraP2, band interpolation and Boltzmann transport, 4 runs (9 atoms, 12 bands): from 5 s (132 irreducible k-points) to 43 s (2,737 irreducible k-points) on 4 vCPUs (AMD EPYC), summing to 62 s.", "BoltzTraP2, band interpolation and Boltzmann transport (9 atoms, 12 bands, 7,921 irreducible k-points): 3.9 min on 32 vCPUs (AMD EPYC).", "Together these used 3.7 vCPU-hours."]}}